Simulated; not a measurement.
{"property": "how strain changes a point defect's energies", "host": "β-Ga2O3", "formula": "Ga2O3", "defect": "N on a site of O paired with Sn on a site of Ga", "symbol": "N_O–Sn_Ga", "method": "Plane-wave PAW DFT, in a supercell of 170 sites with one k-point away from Γ, Gaussian smearing of 0.01 eV and no symmetry, at 0 K and without vibrations, dispersion or spin–orbit coupling. Each charge starts from its own lowest site, structure and spin, which a search of many sites, rebonded shapes and random moves had found in r²SCAN and HSE06, without strain and with an older build. HSE06 relaxed the atoms to 0.005 eV/Å without strain, and to 0.01 at each strain of the series. DD-r²SCAN and r²SCAN each moved the atoms again, without strain. Each method has its own lattice and elastic constants, and its cutoff's middle is 510 eV in HSE06, 570 eV in DD-r²SCAN and 570 eV in r²SCAN. DD-r²SCAN is a dielectric-dependent global hybrid on r²SCAN, whose 26.5% of exact exchange is the inverse of r²SCAN's optical permittivity. G₀W₀ gives only the slope of the host's gap, on r²SCAN's orbitals and lattice and among 4×2×2 k-points, and warned that its gap or screening isn't converged. Each relaxed cell was searched for lower electronic states, with an open shell's net spin held. A strained one starts from the unstrained structure and magnetic order, so another form may come lower under strain. Dipoles come from the stress less the perfect supercell's, averaged over the defect's own symmetry. Charged formation energies have Kumagai and Oba's correction, with r²SCAN's static permittivity and its slope in the strain. Their dipoles take the band edge's own slope, in place of the program's estimated offset.", "known_error": "Against measurements, and as a share of their mean size, HSE06 missed the volumes of 12 dopants in Si, Ge, GaAs and diamond by 20% on average, the pressure shifts of 16 levels in Si, Ge, GaAs and InP by 19%, and the traceless dipoles of 6 defects in Si and diamond by 26%, with every clear sign right. Most of those levels' shifts are largely the band's own. No other host was checked, and so no oxide or nitride.", "definitions": "Strain and stress are positive in tension. The conventional cell's a lies along x and its b in the plane of x and y, and tensors are listed as xx, yy, zz, yz, xz and xy. The elastic dipole is minus the formation energy's slope in the strain, with the atoms' chemical potentials fixed. The relaxation volume is that energy's slope in the pressure, where 1 Å³ is 6.24 meV/GPa. It's the crystal's change of volume at a fixed number of sites. An atom's listed neighbours are only its nearest, and may leave out bonds that are over about a tenth longer. A charged defect's values depend on where its electrons go, and have the Fermi level tied to the valence band's top unless they name the conduction band. Where a strain splits either edge, dipoles and slopes take its mean, while the series takes the highest valence state and the lowest conduction one. Under biaxial strain the crystal is a film on the named plane with a free face, and under uniaxial stress a bar along the named direction with free sides, both by linear elasticity. The values hold only for the printed form and its copies under the host's symmetry. Any form on an unlike site or along an unlike bond wasn't strained, though it can lie close in energy and have slopes of the other sign.", "notes": ["At the charge +2: In the search this pair lay above its separated parts at every Fermi level, so it isn't bound, and would last only while they can't move.", "All the methods share a supercell and k-point that needn't have the host's symmetry. Where an unpaired electron has nearly equal orbitals to choose from, that can pick one or turn the dipole."], "host_crystal": {"space_group": "C2/m", "a_b_c_Å": {"HSE06": [12.279, 3.042, 5.808], "DD-r²SCAN": [12.163, 3.017, 5.77], "r²SCAN": [12.256, 3.04, 5.809]}, "β_in_HSE06_degrees": 103.8, "volume_per_atom_Å3": {"HSE06": 10.53, "DD-r²SCAN": 10.28, "r²SCAN": 10.51}, "bulk_modulus_GPa": {"HSE06": 181, "DD-r²SCAN": 197, "r²SCAN": 181}, "elastic_constants_in_HSE06_GPa": {"C11": 246, "C12": 127, "C13": 135, "C15": -19, "C22": 357, "C23": 81, "C25": 14, "C33": 358, "C35": 8, "C44": 52, "C46": 18, "C55": 76, "C66": 99}, "band_gap_eV": {"HSE06": 4.19, "DD-r²SCAN": 5.74, "r²SCAN": 3.02}, "gap_under_pressure_meV_per_GPa": {"HSE06": 46.3, "DD-r²SCAN": 44.7, "r²SCAN": 45.0, "G₀W₀": 53.8}, "dipole_to_add_per_unit_charge_for_the_conduction_band_in_HSE06_eV": [8.4, 7.8, 9.0, 0.0, -0.6, 0.0]}, "states": [{"charge": 2, "net_spin_μB": 0, "structure_in_HSE06": {"point_group_within_0.1_Å": "m", "in_words": "One N has 1 O at 1.50 Å, 2 Ga at 1.98 Å and 1 Sn at 2.12 Å, and lies 0.61 Å from a site of O, which in the perfect crystal has 3 neighbours at a mean 1.87 Å. One Sn has 5 O at 2.01 to 2.12 Å and 1 N at 2.12 Å, and lies on a site of Ga, which in the perfect crystal has 6 neighbours at a mean 2.00 Å. The host's other largest moves are O by 0.70 Å.", "nearest_atoms_Å": ["N -1.05 0.00 0.12", "Sn 1.06 0.00 -0.12", "O -1.31 0.00 1.60", "Ga -1.96 1.56 -0.69", "Ga -1.96 -1.56 -0.69", "O 1.30 1.58 -1.34", "O 1.31 -1.58 -1.34", "O 2.98 -0.01 0.52", "O 0.92 -1.57 1.29", "O 0.92 1.57 1.29"]}, "Bader_charges_and_volumes_in_HSE06": "N -0.92 e and 10.9 Å³; Sn +2.55 e and 9.9 Å³; the perfect host's Ga +2.01 e and 7.7 Å³; the perfect host's O -1.34 e and 12.4 Å³", "elastic_dipole_eV": {"HSE06": [16.8, 14.0, -0.8, 0.0, 0.4, 0.0], "DD-r²SCAN": [18.0, 15.0, -0.6, 0.0, 0.6, 0.0], "r²SCAN": [16.4, 14.1, -0.3, 0.0, 0.2, 0.0]}, "relaxation_volume_Å3": {"HSE06": 9.9, "DD-r²SCAN": 9.9, "r²SCAN": 10.0}, "relaxation_volume_with_the_Fermi_level_at_the_conduction_band_Å3": {"HSE06": 24.7, "DD-r²SCAN": 24.2, "r²SCAN": 24.4}, "slopes_of_the_formation_energy": {"meV_per_%_of_biaxial_strain": {"(0 0 1)": {"HSE06": -313, "DD-r²SCAN": -335, "r²SCAN": -307}}, "meV_per_%_of_strain_under_uniaxial_stress": {"[1 0 0]": {"HSE06": -130, "DD-r²SCAN": -141, "r²SCAN": -124}}}}, {"charge": 1, "net_spin_μB": 1, "structure_in_HSE06": {"point_group_within_0.04_Å": "m", "in_words": "One N has 2 Ga at 1.89 Å and 1 Sn at 2.06 Å, and lies on a site of O, which in the perfect crystal has 3 neighbours at a mean 1.87 Å. One Sn has 5 O at 2.03 to 2.11 Å and 1 N at 2.06 Å, and lies on a site of Ga, which in the perfect crystal has 6 neighbours at a mean 2.00 Å. The largest moments, in μB, are 0.77 on N.", "nearest_atoms_Å": ["N -1.01 0.00 -0.17", "Sn 1.01 0.00 0.17", "Ga -1.99 -1.59 -0.47", "Ga -1.99 1.59 -0.47", "O 1.36 1.60 -1.03", "O 1.36 -1.60 -1.03", "O 2.95 0.00 0.84", "O 0.85 -1.55 1.60", "O 0.85 1.55 1.60"]}, "Bader_charges_and_volumes_in_HSE06": "N -1.18 e and 12.9 Å³; Sn +2.55 e and 9.7 Å³", "elastic_dipole_eV": {"HSE06": [9.1, 11.9, 6.9, 0.0, 1.1, 0.0], "DD-r²SCAN": [9.8, 12.9, 7.8, 0.0, 1.2, 0.0], "r²SCAN": [8.9, 12.0, 6.9, 0.0, 1.0, 0.0]}, "relaxation_volume_Å3": {"HSE06": 8.3, "DD-r²SCAN": 8.3, "r²SCAN": 8.3}, "relaxation_volume_with_the_Fermi_level_at_the_conduction_band_Å3": {"HSE06": 15.7, "DD-r²SCAN": 15.4, "r²SCAN": 15.5}, "slopes_of_the_formation_energy": {"meV_per_%_of_biaxial_strain": {"(0 0 1)": {"HSE06": -170, "DD-r²SCAN": -179, "r²SCAN": -168}}, "meV_per_%_of_strain_under_uniaxial_stress": {"[1 0 0]": {"HSE06": -37, "DD-r²SCAN": -39, "r²SCAN": -35}}}}, {"charge": 0, "net_spin_μB": 0, "structure_in_HSE06": {"point_group_within_0.1_Å": "1", "in_words": "One N has 3 Ga at 1.87 to 2.00 Å and 1 Sn at 2.05 Å, and lies on a site of O, which in the perfect crystal has 4 neighbours at a mean 2.01 Å. One Sn has 5 O at 2.04 to 2.14 Å and 1 N at 2.05 Å, and lies on a site of Ga, which in the perfect crystal has 6 neighbours at a mean 2.00 Å.", "nearest_atoms_Å": ["N 0.06 0.77 -0.68", "Sn -0.05 -0.77 0.68", "Ga 1.42 0.73 -1.96", "Ga -1.75 0.76 -1.43", "Ga -0.05 2.25 0.66", "O -0.37 -2.37 1.91", "O -0.45 0.76 1.97", "O 1.95 -0.81 1.11", "O -2.04 -0.90 0.07", "O 0.11 -2.38 -0.70"]}, "Bader_charges_and_volumes_in_HSE06": "N -1.65 e and 12.6 Å³; Sn +2.54 e and 9.7 Å³", "elastic_dipole_eV": {"HSE06": [10.0, 10.7, 9.3, -0.6, 0.6, -0.2], "DD-r²SCAN": [10.9, 11.7, 10.1, -0.6, 0.7, -0.2], "r²SCAN": [10.2, 11.1, 9.5, -0.5, 0.6, -0.2]}, "relaxation_volume_Å3": {"HSE06": 8.9, "DD-r²SCAN": 8.9, "r²SCAN": 9.1}, "slopes_of_the_formation_energy": {"meV_per_%_of_biaxial_strain": {"(0 0 1)": {"HSE06": -151, "DD-r²SCAN": -163, "r²SCAN": -154}}, "meV_per_%_of_strain_under_uniaxial_stress": {"[1 0 0]": {"HSE06": -40, "DD-r²SCAN": -44, "r²SCAN": -41}}}}], "levels": [{"transition": "(+2/+1)", "above_the_valence_band_eV": {"HSE06": 1.17, "DD-r²SCAN": 1.53, "r²SCAN": 0.08}, "growth_of_its_distance_from_the_valence_band_meV_per_GPa": {"HSE06": -10, "DD-r²SCAN": -10, "r²SCAN": -11}, "growth_of_its_distance_from_the_conduction_band_meV_per_GPa": {"HSE06": 56, "DD-r²SCAN": 55, "r²SCAN": 56}}, {"transition": "(+1/0)", "notes": ["These charges' lowest forms are different centres, on unlike sites, along unlike axes or with their parts exchanged. So this level and its shifts hold only if the defect can move from one to the other."], "above_the_valence_band_eV": {"HSE06": 1.72, "DD-r²SCAN": 2.57, "r²SCAN": 0.98}, "growth_of_its_distance_from_the_valence_band_meV_per_GPa": {"HSE06": 4, "DD-r²SCAN": 4, "r²SCAN": 5}, "growth_of_its_distance_from_the_conduction_band_meV_per_GPa": {"HSE06": 43, "DD-r²SCAN": 41, "r²SCAN": 40}}], "agreement_of_the_methods": "Each of the defect's volumes and slopes has 3 methods. Of the 15 that aren't close to zero, they agree on every sign, and their range is a median 7% of the largest size. They agree on the order of the charges' volumes.", "series_in_HSE06": {"hydrostatic_pressure": {"volume_change_%": [-1.5, 0.0, 1.5], "pressure_GPa": [2.8, 0.0, -2.63], "band_gap_eV": [4.316, 4.19, 4.065], "charge_+2": {"change_in_formation_energy_meV": [169, 0, -165], "the_same_at_the_conduction_band_meV": [421, 0, -416], "mean_distance_from_N_to_its_1_nearest_O_Å": [1.499, 1.501, 1.502], "mean_distance_from_Sn_to_its_5_nearest_O_Å": [2.051, 2.057, 2.063]}, "charge_+1": {"change_in_formation_energy_meV": [142, 0, -139], "the_same_at_the_conduction_band_meV": [268, 0, -264], "mean_distance_from_N_to_its_2_nearest_Ga_Å": [1.883, 1.89, 1.897], "mean_distance_from_Sn_to_its_5_nearest_O_Å": [2.06, 2.067, 2.073]}, "charge_0": {"change_in_formation_energy_meV": [153, 0, -147], "mean_distance_from_N_to_its_3_nearest_Ga_Å": [1.933, 1.942, 1.952], "mean_distance_from_Sn_to_its_5_nearest_O_Å": [2.063, 2.07, 2.078]}, "(+2/+1)_above_the_valence_band_eV": [1.145, 1.172, 1.198], "(+1/0)_between_different_centres_above_the_valence_band_eV": [1.729, 1.718, 1.71]}, "biaxial_strain_on_(0 0 1)": {"strain_%": [-2.0, -1.0, 0.0, 1.0, 2.0], "stress_GPa": [-7.17, -3.62, 0.0, 3.62, 7.17], "volume_change_per_unit_strain": 1.39, "band_gap_eV": [4.386, 4.293, 4.19, 4.038, 3.861], "rise_of_the_valence_top_beyond_its_mean_slope_meV": [-2, -1, 0, 41, 98], "charge_+2": {"change_in_formation_energy_meV": [643, 316, 0, -227, -416], "the_same_at_the_conduction_band_meV": [1034, 522, 0, -531, -1074], "mean_distance_from_N_to_its_1_nearest_O_Å": [1.501, 1.501, 1.501, 1.501, 1.501], "mean_distance_from_Sn_to_its_5_nearest_O_Å": [2.044, 2.05, 2.057, 2.064, 2.071]}, "charge_+1": {"change_in_formation_energy_meV": [330, 168, 0, -130, -242], "the_same_at_the_conduction_band_meV": [526, 271, 0, -282, -571], "mean_distance_from_N_to_its_2_nearest_Ga_Å": [1.874, 1.881, 1.89, 1.9, 1.91], "mean_distance_from_Sn_to_its_5_nearest_O_Å": [2.054, 2.061, 2.067, 2.073, 2.08]}, "charge_0": {"change_in_formation_energy_meV": [313, 154, 0, -148, -291], "mean_distance_from_N_to_its_3_nearest_Ga_Å": [1.926, 1.934, 1.942, 1.951, 1.96], "mean_distance_from_Sn_to_its_5_nearest_O_Å": [2.057, 2.063, 2.07, 2.077, 2.085]}, "(+2/+1)_above_the_valence_band_eV": [0.86, 1.024, 1.172, 1.269, 1.346], "(+1/0)_between_different_centres_above_the_valence_band_eV": [1.701, 1.704, 1.718, 1.7, 1.67]}, "uniaxial_stress_along_[1 0 0]": {"strain_%": [-1.0, 0.0, 1.0], "stress_GPa": [-1.6, 0.0, 1.59], "volume_change_per_unit_strain": 0.39, "band_gap_eV": [4.221, 4.19, 4.157], "charge_+2": {"change_in_formation_energy_meV": [132, 0, -124], "the_same_at_the_conduction_band_meV": [193, 0, -191], "mean_distance_from_N_to_its_1_nearest_O_Å": [1.502, 1.501, 1.5], "mean_distance_from_Sn_to_its_5_nearest_O_Å": [2.057, 2.057, 2.057]}, "charge_+1": {"change_in_formation_energy_meV": [36, 0, -35], "the_same_at_the_conduction_band_meV": [67, 0, -68], "mean_distance_from_N_to_its_2_nearest_Ga_Å": [1.889, 1.89, 1.891], "mean_distance_from_Sn_to_its_5_nearest_O_Å": [2.067, 2.067, 2.067]}, "charge_0": {"change_in_formation_energy_meV": [41, 0, -39], "mean_distance_from_N_to_its_3_nearest_Ga_Å": [1.939, 1.942, 1.946], "mean_distance_from_Sn_to_its_5_nearest_O_Å": [2.068, 2.07, 2.072]}, "(+2/+1)_above_the_valence_band_eV": [1.077, 1.172, 1.261], "(+1/0)_between_different_centres_above_the_valence_band_eV": [1.723, 1.718, 1.714]}}, "run_times": ["HSE06 relaxation and search for lower states of the perfect supercell, in the DFT code (170 atoms): 29 s on one H200.", "HSE06 relaxation and search for lower states, in the DFT code, 3 runs (170 atoms): 32 to 34 s each on one H100.", "HSE06 relaxations and searches for lower states under strain of the perfect supercell, in the DFT code, 2 runs (170 atoms): 53 to 57 s each on one H200.", "HSE06 relaxations and searches for lower states under strain of the perfect supercell, in the DFT code (170 atoms): 91 s on one H100.", "HSE06 relaxations and searches for lower states under strain, in the DFT code, 3 runs (170 atoms): 192 to 206 s each on one H100.", "DD-r²SCAN relaxation and search for lower states of the perfect supercell, in the DFT code (170 atoms): 42 s on one H200.", "DD-r²SCAN relaxation and search for lower states, in the DFT code, 3 runs (170 atoms): 39 to 43 s each on one H100.", "r²SCAN relaxation and search for lower states of the perfect supercell, in the DFT code (170 atoms): 139 s on 8 vCPUs (AMD EPYC).", "r²SCAN relaxation and search for lower states, in the DFT code, 3 runs (170 atoms): 216 to 289 s each on 8 vCPUs (AMD EPYC 9755)."]}